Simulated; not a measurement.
{"property": "nucleation of a metal on a surface: a small cluster, flat against heaped", "metal": "Ru", "atoms": 2, "substrate": "bare MgO(100)", "series": ["Ru clusters on bare MgO(100), by the number of atoms", "Clusters of 2 atoms on bare MgO(100), by the metal", "Clusters of 2 Ru atoms, by the substrate"], "slab": "The slab was cut from the bulk crystal, with 3 planes, of which the lowest is held. Its back is bare and relaxed. Its cell has 96 atoms.", "method": "Plane-wave PAW DFT, with a dipole correction, a 2×2 k-mesh shifted off Γ and 0.03 eV of Gaussian smearing, from which the energies are extrapolated to none. r²SCAN+rVV10 (cutoff 570 eV) chose the structures. PBEsol (510 eV) and rev-vdW-DF2 (510 eV) relaxed those again wherever they give a value, with no wider search. All are on r²SCAN+rVV10's lattice. HSE06+D3(BJ) (510 eV) gives single points on r²SCAN+rVV10's structures. In the DFT code each final energy had a search for lower electronic states with collinear spins, which doesn't try every magnetic order. There is no spin–orbit, zero-point or thermal term, and no vibrations were calculated. The free atom is in each method's lowest state, which needn't be the real atom's.", "search": "The learned potentials PET-MAD-S v1.6.0 and PET-OMat-S v1.0.0 (with D3) and a third one relaxed 350 random, grown and altered starts, and any that split or came within 4.3 Å of its periodic image was dropped. r²SCAN+rVV10 at 450 eV on a 1×1 k-mesh shifted off Γ began to relax 14 of their low structures, and went on with 6, of which 3 had the full settings. A potential also chose some of the relaxations' steps, but every structure here ends on DFT's own forces (at most 0.06 eV/Å, or 0.08 in the other relaxed methods).", "definitions": "A cluster is heaped if an atom sits on top of others, or stands over 1.2 Å above one and clearly further from the slab, so an upright one counts. Any other is called flat, and can be tilted, puckered or even three-dimensional. Either may be a saddle. One under which a bond of the slab has parted counts apart, as reacted. Reactions, alloying and defects weren't searched for. But for their difference, the energies are of the lower of flat and heaped, and a positive binding is a gain.", "known_errors": "This method missed our own marks against measurements. In r²SCAN+rVV10, dimers' binding on metals had a median error of 47% (0.09 eV; always guessing the measured median gives 34%), too strong in 6 of 14, with the right sign in 10 of 11 changes over 0.1 eV. Lone atoms' binding, nearly all on metals, had a median error of 26% (0.53 eV; always guessing the measured median gives 15%), too strong in 21 of 26, with the right sign in 48 of 62 changes over 0.1 eV. Whether the flat cluster of six is the lower gave the observed wetting in 50 of 59 pairs, and wrongly said 'wets' in 9 and 'does not wet' in 0, while guessing that metals alone are wetted gets 50. No nitride, silica or passivated face was among these. A search of twice the effort from another seed, on 25 random pairs of this sort, ended over 0.1 eV lower for 8 of 129 structures and as much higher for 1 (by at most 1.2 eV, or 11% of that one's binding against free atoms). It found 6 forms that the first hadn't, and missed 3. With a denser mesh (and a metal one layer thicker) or a wider sheet, the binding per atom of 12 clusters of four against free atoms moved by at most 0.09 eV (2%). Heaped less flat moved by at most 0.11 eV (10% of its mean size), but for one case whose new search missed the lowest heap, by 2.0 eV.", "energies_eV": {"heaped less flat, for the whole cluster (positive if flat is lower)": {"r²SCAN+rVV10": 1.05, "PBEsol": 0.75, "rev-vdW-DF2": 0.63, "HSE06+D3(BJ)": 1.16}, "binding per atom, against lone adatoms": {"r²SCAN+rVV10": 1.29, "PBEsol": 1.56, "rev-vdW-DF2": 1.43, "HSE06+D3(BJ)": 1.06}, "binding of the last atom, against a lone adatom": {"r²SCAN+rVV10": 2.58, "PBEsol": 3.12, "rev-vdW-DF2": 2.87, "HSE06+D3(BJ)": 2.13}, "energy per atom over the bulk metal": {"r²SCAN+rVV10": 4.05, "PBEsol": 4.53, "rev-vdW-DF2": 4.29}, "binding per atom, against free atoms": {"r²SCAN+rVV10": 2.62, "PBEsol": 3.24, "rev-vdW-DF2": 2.87, "HSE06+D3(BJ)": 2.36}}, "agreement_on_the_sign": {"heaped less flat, for the whole cluster (positive if flat is lower)": "all 4 methods agree", "binding per atom, against lone adatoms": "all 4 methods agree"}, "structures_in_r²SCAN+rVV10": {"surface_cell_ang": [[11.87, 0.0], [0.0, 11.87]], "flat": {"shape": "a line", "raised_atoms": 0, "distances_between_neighbours_ang": [2.26], "each_atom's_nearest_in_the_slab_ang": ["O 2.13", "O 2.13"], "heights_over_the_clean_slab's_highest_atom_but_H_ang": [2.13, 2.13], "largest_move_of_a_slab_atom_but_H_ang": 0.13, "bader_charge_e": -0.31, "atoms'_Hirshfeld_moments_muB": [2.8, 2.8], "moment_of_the_cell_muB": 6.0, "highest_filled_and_lowest_empty_level_on_the_mesh_from_the_vacuum_eV": [-4.06, -2.95], "binding_within_the_cluster_lifted_off_and_frozen_eV": 2.82, "binding_of_that_frozen_cluster_to_the_slab_eV": 2.43, "distance_to_its_periodic_image_ang": 9.6, "atoms_from_its_middle_ang": ["Ru -0.13 -1.12 0.00", "Ru 0.13 1.12 0.00"], "nearest_slab_atoms_ang": ["O 0.01 -1.54 -2.08", "O -0.01 1.54 -2.08", "Mg -1.59 0.00 -2.11", "Mg 1.60 0.00 -2.11", "Mg -1.52 -3.01 -2.15", "Mg 1.52 3.01 -2.15", "Mg -1.52 3.02 -2.15", "Mg 1.52 -3.02 -2.15"]}, "heaped": {"shape": "a line", "raised_atoms": 1, "distances_between_neighbours_ang": [2.14], "each_atom's_nearest_in_the_slab_ang": ["O 4.14", "O 2.28, O 2.30, Mg 2.56, Mg 2.56"], "heights_over_the_clean_slab's_highest_atom_but_H_ang": [4.01, 1.88], "largest_move_of_a_slab_atom_but_H_ang": 0.17, "bader_charge_e": -0.24, "atoms'_Hirshfeld_moments_muB": [2.6, 1.3], "moment_of_the_cell_muB": 4.0, "highest_filled_and_lowest_empty_level_on_the_mesh_from_the_vacuum_eV": [-3.95, -2.85], "binding_within_the_cluster_lifted_off_and_frozen_eV": 2.77, "binding_of_that_frozen_cluster_to_the_slab_eV": 1.42, "distance_to_its_periodic_image_ang": 11.9, "atoms_from_its_middle_ang": ["Ru 0.04 0.00 1.07", "Ru -0.04 0.00 -1.07"], "nearest_slab_atoms_ang": ["O 1.38 0.00 -2.86", "O -1.48 0.00 -2.86", "Mg -0.05 1.64 -3.03", "Mg -0.05 -1.65 -3.03"]}}, "states_in_HSE06+D3(BJ)": {"flat": {"moment_of_the_cell_muB": 6.0, "highest_filled_and_lowest_empty_level_on_the_mesh_from_the_vacuum_eV": [-4.3, -2.15]}, "heaped": {"moment_of_the_cell_muB": 4.0, "highest_filled_and_lowest_empty_level_on_the_mesh_from_the_vacuum_eV": [-4.29, -2.34]}, "clean slab": {"band_edges_from_the_vacuum_on_a_2x2_mesh_through_Gamma_eV": [-6.11, -1.22]}, "D3's_part_of_heaped_less_flat_which_can_jump_with_coordination_eV": 0.26}, "lone_adatom": {"binding_against_the_free_atom_eV": {"r²SCAN+rVV10": 1.33, "PBEsol": 1.68, "rev-vdW-DF2": 1.44, "HSE06+D3(BJ)": 1.3}, "in_r²SCAN+rVV10": {"each_atom's_nearest_in_the_slab_ang": ["O 1.95"], "heights_over_the_clean_slab's_highest_atom_but_H_ang": [1.99], "largest_move_of_a_slab_atom_but_H_ang": 0.1, "bader_charge_e": -0.23, "atoms'_Hirshfeld_moments_muB": [1.9], "moment_of_the_cell_muB": 2.0, "highest_filled_and_lowest_empty_level_on_the_mesh_from_the_vacuum_eV": [-3.56, -2.34]}}, "free_atom's_unpaired_electrons": {"r²SCAN+rVV10": 4.0, "PBEsol": 4.0, "rev-vdW-DF2": 4.0, "HSE06+D3(BJ)": 4.0}, "bulk_metal_cohesive_energy_eV": {"r²SCAN+rVV10": 6.67, "PBEsol": 7.77, "rev-vdW-DF2": 7.16}, "clean_slab_in_r²SCAN+rVV10": {"band_edges_from_the_vacuum_on_a_2x2_mesh_through_Gamma_eV": [-5.46, -1.36]}, "run_times": ["relaxations with a learned potential, and not DFT, 5 runs (97 to 98 atoms): 1 to 11 s each on one shared H100.", "search for a cluster's structures on the learned potential PET-MAD-S v1.6.0, 2 runs (97 to 98 atoms): 101 to 333 s each on 8 vCPUs (AMD EPYC, Intel Xeon).", "search for a cluster's structures on the learned potential PET-OMat-S v1.0.0, 2 runs (97 to 98 atoms): 124 to 266 s each on 8 vCPUs (AMD EPYC, Intel Xeon).", "r²SCAN+rVV10 points of a first look at a cluster, in the DFT code, 4 runs (97 to 98 atoms): 334 to 509 s each on 8 vCPUs (AMD EPYC).", "r²SCAN+rVV10 points of a first look at a cluster (first steps chosen on PET-MAD-S v1.6.0, corrected to them), in the DFT code, 8 runs (97 to 98 atoms): 289 to 1,050 s each on 8 vCPUs (AMD EPYC).", "r²SCAN+rVV10 points of a first look at a cluster (first steps chosen on PET-OMat-S v1.0.0, corrected to them), in the DFT code, 6 runs (97 to 98 atoms): 426 to 600 s each on 8 vCPUs (AMD EPYC, Intel Xeon).", "r²SCAN+rVV10 points that relax a cluster, in the DFT code, 2 runs (98 atoms): 105 to 236 s each on 8 vCPUs (AMD EPYC, Intel Xeon).", "r²SCAN+rVV10 points that relax a cluster (first steps chosen on PET-MAD-S v1.6.0, corrected to them), in the DFT code, 2 runs (98 atoms): 573 to 602 s each on 8 vCPUs (AMD EPYC).", "r²SCAN+rVV10 points that relax a cluster (first steps chosen on PET-OMat-S v1.0.0, corrected to them), in the DFT code, 3 runs (97 to 98 atoms): 212 to 2,857 s each on 8 vCPUs (AMD EPYC, Intel Xeon).", "r²SCAN+rVV10 points that relax a cluster, with the search for lower states, in the DFT code, 2 runs (98 atoms): 1,160 to 1,610 s each on 16 vCPUs (AMD EPYC, Intel Xeon).", "r²SCAN+rVV10 points that relax a cluster, with the search for lower states (first steps chosen on PET-OMat-S v1.0.0, corrected to them), in the DFT code, 2 runs (97 to 98 atoms): 887 to 951 s each on 16 vCPUs (AMD EPYC).", "PBEsol points that relax a cluster, with the search for lower states (first steps chosen on PET-OMat-S v1.0.0, corrected to them), in the DFT code, 2 runs (97 to 98 atoms): 491 to 611 s each on 16 vCPUs (AMD EPYC, Intel Xeon).", "rev-vdW-DF2 points that relax a cluster, with the search for lower states (first steps chosen on PET-OMat-S v1.0.0, corrected to them), in the DFT code, 2 runs (97 to 98 atoms): 424 to 475 s each on 16 vCPUs (AMD EPYC).", "HSE06+D3(BJ) single point of a cluster on its slab, with the search for lower states, in the DFT code, 3 runs (97 to 98 atoms): 75 to 141 s each on one H200.", "r²SCAN+rVV10 single points of a cluster lifted off its slab, with the search for lower states, in the DFT code, 2 runs (2 atoms): 244 to 273 s each on 8 vCPUs (AMD EPYC, Intel Xeon).", "PBEsol points that relax a cluster, with the search for lower states, in the DFT code (98 atoms): 469 s on 16 vCPUs (Intel Xeon).", "rev-vdW-DF2 points that relax a cluster, with the search for lower states, in the DFT code (98 atoms): 355 s on 16 vCPUs (AMD EPYC).", "r²SCAN+rVV10 relaxation of a clean slab (96 atoms): 110 s on 16 vCPUs (AMD EPYC).", "test of whether clusters break a slab's bonds, on the learned potential PET-MAD-S v1.6.0 (100 atoms): 281 s on 4 vCPUs (AMD EPYC).", "test of whether clusters break a slab's bonds, on the learned potential PET-OMat-S v1.0.0 (100 atoms): 194 s on 4 vCPUs (AMD EPYC).", "drawing of a cluster's random starts, 14 runs (97 to 102 atoms): 2 to 3 s each on 4 vCPUs (AMD EPYC).", "PBEsol relaxation of a clean slab, 2 runs (96 atoms): 14 to 66 s each on 16 vCPUs (AMD EPYC).", "rev-vdW-DF2 relaxation of a clean slab, 2 runs (96 atoms): 28 to 109 s each on 16 vCPUs (AMD EPYC).", "r²SCAN+rVV10 single point of a clean slab, with the search for lower states, in the DFT code (96 atoms): 92 s on 16 vCPUs (AMD EPYC).", "r²SCAN+rVV10 states of a free atom in the DFT code (1 atoms): 60 s on 8 vCPUs (AMD EPYC).", "r²SCAN+rVV10 relaxation of a bulk metal in the DFT code (2 atoms): 21 s on 8 vCPUs (AMD EPYC).", "r²SCAN+rVV10 single point of a clean slab, for its band edges, in the DFT code (96 atoms): 9 s on one H200.", "PBEsol single point of a clean slab, with the search for lower states, in the DFT code (96 atoms): 52 s on 16 vCPUs (AMD EPYC).", "PBEsol states of a free atom in the DFT code (1 atoms): 14 s on 8 vCPUs (AMD EPYC).", "PBEsol relaxation of a bulk metal in the DFT code (2 atoms): 10 s on 8 vCPUs (AMD EPYC).", "rev-vdW-DF2 single point of a clean slab, with the search for lower states, in the DFT code (96 atoms): 68 s on 16 vCPUs (AMD EPYC).", "rev-vdW-DF2 states of a free atom in the DFT code (1 atoms): 30 s on 8 vCPUs (AMD EPYC).", "rev-vdW-DF2 relaxation of a bulk metal in the DFT code (2 atoms): 11 s on 8 vCPUs (AMD EPYC).", "HSE06+D3(BJ) single point of a clean slab, with the search for lower states, in the DFT code (96 atoms): 44 s on one H200.", "HSE06+D3(BJ) states of a free atom in the DFT code (1 atoms): 48 s on 8 vCPUs (AMD EPYC).", "HSE06+D3(BJ) single point of a clean slab, for its band edges, in the DFT code (96 atoms): 10 s on one H100."]}